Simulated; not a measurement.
{"material": "P2₁/c MoO₂(010) on Pm-3m SrZrO₃(100)", "family": "metals on semiconductors and insulators", "design": {"substrate": "SrZrO3 Pm-3m", "film": "MoO2", "fit": 1}, "method": "One abrupt interface between two stoichiometric slabs in vacuum, at 0 K, with the film strained to the substrate. Indices are on the axes of each space group's standard setting. Each crystal was relaxed beforehand in r²SCAN+rVV10 in VASP. The learned potential PET-MAD ranked its faces and endings, and with D3 chose the arrangement, and but for magnetic metals and some other magnets set the film's thinning and inner displacements and each slab's far face, which DFT holds as they are. r²SCAN+rVV10 in our DFT code (PAW, 480 eV, dipole correction) relaxed up to 6 Å on each side of the interface, and the same atoms of each slab alone, for up to three pairs of endings. The values are those of the pair with the highest work of separation less the cost of its two cuts, which is the potential's less what the bare slabs gain in DFT. Band edges are those of the unstrained bulk crystals in HSE06, plus any spin–orbit shift from r²SCAN in VASP, lined up by the atoms' potentials in each slab's middle, and followed to the interface along any field there.", "check_against_measurements": {"summary": "The barriers were compared with published measurements on 249 pairs, whatever face was measured and with a pair's two barriers related by its measured gap, and were 0.45 eV off for electrons and 0.53 for holes (root mean square), with the largest misses on wide gaps. Their differences between two substrates under one metal beat predicting none, though for electrons only narrowly without the gaps of over 5 eV, but those between two metals on one substrate didn't: they were 0.44 eV off against 0.38, though 70% of those measured at 0.2 eV or more had the right sign. The works were compared with those of 62 pairs, mostly from liquid drops on ceramics or glass and then raised by 28% (the median by which the solid metals' calculated surface energies exceed their liquids' measured surface tensions), and were 0.76 J/m² too high on average, most of all on nitrides, SiC and diamond, and their differences were worse than predicting none (1.04 against 0.54 J/m²). The dipole is unchecked. Where two metals' barriers were calculated to differ by 0.65 eV or more, the measured difference was typically a third of that, so a ranking of metals is the calculation's, and may not hold in real contacts. The 25 electron barriers that were calculated at 0.6 eV or less, with 1.5 eV or more for holes, were 0.5 eV too low on average. About a fifth of the library was added after this comparison: most of its magnets, ordered alloys and semimetals, every crystal of over 24 atoms, and those with Pr, Nd or a noble gas. Eleven electron barriers with those metals, seven of them Cr's, were then 0.77 eV off, or 0.43 without Cr on BN, which was 2.2 eV too low. Three more were stopped unfinished.", "properties": {"electron barrier": {"bar": "missed, with an error in a change of substrate of 0.63 eV, against a bar of 0.40 and 1.31 for predicting no change", "least_change_taken_as_resolved": "0.65 eV"}, "hole barrier": {"bar": "missed, with an error in a change of substrate of 0.80 eV, against a bar of 0.40 and 1.71 for predicting no change", "least_change_taken_as_resolved": "0.8 eV"}}, "failed": {"a barrier's change between two metals on one substrate": "an error of 0.44 eV, against a bar of 0.40 and 0.38 for predicting no change", "work of separation": "an error in a change of 1.04 J/m², against a bar of 0.45 and 0.54 for predicting no change"}}, "known_limit": "Against measurements of liquid metals on crystals with a gap, this method's works of separation did worse than predicting no change. They are those of ideal, clean faces, and can be many times the measured ones, above all on diamond, SiC and nitrides.", "warnings": ["MoO₂ is taken to have no magnetic order, and so has no spin here, whether or not r²SCAN would give it a moment.", "Nothing tests how far the two crystals would react in time, or whether this interface could be grown. Other faces, endings or oxygen contents can give very different values."], "caution": "Some of these results are doubtful; see the notes after them.", "substrate": {"formula": "SrZrO3", "space_group": "Pm-3m", "lattice_lengths_A": [4.14, 4.14, 4.14], "face": "(100)", "cells_in_the_ending": 1, "outer_planes_before_relaxing": "ZrO₂, SrO at 2.1 Å", "on_the_relaxed_bare_face": "each element's outermost atom lies at a depth of 0.0 Å for O, 0.4 Å for Zr and 2.2 Å for Sr", "hse06_gap_eV": 4.85, "r2scan_rvv10_gap_without_spin_orbit_coupling_eV": 3.9, "spin_orbit_coupling_included": true, "bare_ionisation_energy_eV": 6.08, "bare_electron_affinity_eV": 1.23}, "film": {"formula": "MoO2", "space_group": "P2_1/c", "lattice_lengths_A": [5.534, 4.865, 5.636], "face": "(010)", "cells_in_the_ending": 1, "outer_planes_before_relaxing": "O₂, Mo₂ at 1.1 Å, O₂ at 2.1 Å, O₂ at 2.5 Å", "on_the_relaxed_bare_face": "each element's outermost atom lies at a depth of 0.0 Å for O and 1.3 Å for Mo", "note": "The lattice lengths are the unstrained crystal's, and the bare levels the strained film's.", "bare_work_function_eV": 5.97}, "fit": "3 cells of MoO₂(010) on 5 of SrZrO₃(100), with [001] along [011], in 85.7 Å² and 215 atoms; the film is strained by +4.0% and +1.9% in the plane and −3.8% along its normal", "values": {"electron_barrier_eV": 3.07, "hole_barrier_eV": 1.78, "work_of_separation_J_per_m2": 1.25, "shortest_distance_across_A": 1.76, "interface_dipole_eV": 1.67}, "standard_errors": {}, "definitions": {"electron_barrier_eV": "The substrate's conduction edge less the Fermi level.", "hole_barrier_eV": "The Fermi level less the substrate's valence edge.", "work_of_separation_J_per_m2": "The energy to part the interface into two relaxed slabs, with the film still strained.", "shortest_distance_across_A": "The shortest distance between an atom of the substrate and one of the film.", "interface_dipole_eV": "How far joining raises the film's levels against the substrate's, from where a common vacuum level puts them."}, "search": ["the learned potential PET-MAD, with D3's dispersion, relaxed 32 placings of 2 pairs of endings, and has a work of separation of 1.10 J/m² for this one", "SrZrO₃ ends, before relaxing and in one cell of its face, in ZrO₂, SrO at 2.1 Å", "MoO₂ ends, before relaxing and in one cell of its face, in O₂, Mo₂ at 1.1 Å, O₂ at 2.1 Å, O₂ at 2.5 Å"], "other_endings": ["in the same DFT with SrZrO₃ ending in SrO, ZrO₂ at 2.1 Å, which ranks 0.71 J/m² behind: electron barrier 3.85 eV, hole barrier 1.00 eV, dipole +1.71 eV and work of separation 0.50 J/m², with a bare ionisation energy of 5.26 eV for SrZrO₃ and O–Sr nearest across (its joined cell's furthest atom, of O, moved 1.25 Å; less sure, for a rearranged joined cell and an unsettled relaxation)"], "bonding": "shortest distance across 1.76 Å (Mo–O, the film's atom first); contacts within 1.17 times their covalent radii and 0.7 Å of both atoms' shortest: Mo–O 1.2 per nm² at 1.76 Å, O–Zr 5.8 per nm² at 2.25–2.78 Å", "structure": {"cell_A": [[4.14, 4.14, 0.0], [-12.419, 8.28, 0.0], [0.0, 0.0, 46.08]], "symbols": "Sr O Zr O O Sr O Zr O O Sr O Zr O O Sr O Zr O O Sr O Zr O O Sr O Zr O O Sr O Zr O O Sr O Zr O O Sr O Zr O O Sr O Zr O O Sr O Zr O O Sr O Zr O O Sr O Zr O O Sr O Zr O O Sr O Zr O O Sr O Zr O O Sr O Zr O O Sr O Zr O O Sr O Zr O O Sr O Zr O O Sr O Zr O O Sr O Zr O O Sr O Zr O O Sr O Zr O O Sr O Zr O O O O Mo Mo O O O O Mo Mo O O O O Mo Mo O O O O Mo Mo O O O O Mo Mo O O O O Mo Mo O O O O Mo Mo O O O O Mo Mo O O O O Mo Mo O O O O Mo Mo O O O O Mo Mo O O O O Mo Mo O O O O Mo Mo O O O O Mo Mo O O O O Mo Mo O O", "substrate_atoms": 125, "positions_from_the_learned_potential_A": [[-8.27, 8.29, 7.1], [-6.23, 10.33, 6.79], [-6.21, 10.35, 8.82], [-8.28, 10.34, 8.87], [-6.21, 8.28, 8.87], [-8.28, 8.28, 11.01], [-6.21, 10.35, 10.95], [-6.21, 10.35, 13.0], [-8.28, 10.35, 13.0], [-6.21, 8.28, 13.0], [-8.28, 8.28, 15.07], [-6.21, 10.35, 15.07], [-6.21, 10.35, 17.14], [-8.28, 10.35, 17.14], [-6.21, 8.28, 17.14], [-8.28, 8.28, 19.21], [-6.21, 10.35, 19.21], [-6.22, 10.35, 21.27], [-8.27, 9.89, 21.22], [-5.77, 8.26, 21.34], [-8.45, 8.37, 23.41], [-6.18, 10.54, 23.27], [-6.25, 10.4, 25.27], [-8.3, 10.36, 25.1], [-6.23, 8.3, 24.75], [-4.13, 4.15, 7.1], [-2.09, 6.19, 6.79], [-2.07, 6.21, 8.82], [-4.14, 6.2, 8.87], [-2.07, 4.14, 8.87], [-4.14, 4.14, 11.01], [-2.07, 6.21, 10.95], [-2.07, 6.21, 13.0], [-4.14, 6.21, 13.0], [-2.07, 4.14, 13.0], [-4.14, 4.14, 15.07], [-2.07, 6.21, 15.07], [-2.07, 6.21, 17.14], [-4.14, 6.21, 17.14], [-2.07, 4.14, 17.14], [-4.14, 4.14, 19.21], [-2.07, 6.21, 19.21], [-2.1, 6.26, 21.29], [-4.16, 5.81, 21.22], [-1.92, 4.21, 21.55], [-4.06, 4.06, 23.26], [-2.11, 6.71, 23.38], [-2.02, 6.05, 25.3], [-4.08, 6.22, 25.25], [-1.97, 4.15, 24.92], [-4.13, 8.29, 7.1], [-6.23, 6.19, 6.79], [-6.21, 6.21, 8.82], [-8.28, 6.2, 8.87], [-2.07, 8.28, 8.87], [-4.14, 8.28, 11.01], [-6.21, 6.21, 10.95], [-6.21, 6.21, 13.0], [-8.28, 6.21, 13.0], [-6.21, 4.14, 13.0], [-4.14, 8.28, 15.07], [-6.21, 6.21, 15.07], [-6.21, 6.21, 17.14], [-8.28, 6.21, 17.14], [-6.21, 4.14, 17.14], [-4.14, 8.28, 19.21], [-6.21, 6.21, 19.21], [-6.2, 6.2, 21.29], [-8.26, 6.63, 21.3], [-2.52, 8.29, 21.08], [-4.1, 8.41, 23.3], [-6.12, 5.7, 23.38], [-6.18, 6.45, 25.26], [-8.24, 6.15, 25.16], [-6.24, 5.7, 27.28], [-12.41, 8.29, 7.1], [2.05, 2.05, 6.79], [-10.35, 10.35, 8.82], [-0.0, 2.06, 8.87], [-10.35, 8.28, 8.87], [-8.28, 12.42, 11.01], [-10.35, 10.35, 10.95], [2.07, 2.07, 13.0], [0.0, 2.07, 13.0], [-10.35, 8.28, 13.0], [0.0, 0.0, 15.07], [2.07, 2.07, 15.07], [2.07, 2.07, 17.14], [0.0, 2.07, 17.14], [-10.35, 8.28, 17.14], [0.0, 0.0, 19.21], [2.07, 2.07, 19.21], [-10.34, 10.33, 21.27], [0.03, 2.38, 21.23], [-10.78, 8.27, 21.2], [-8.34, 12.36, 23.43], [2.16, 2.17, 23.32], [2.0, 2.06, 25.41], [-0.05, 2.01, 24.84], [-10.39, 8.27, 25.22], [0.01, 4.15, 7.1], [-2.09, 2.05, 6.79], [-2.07, 2.07, 8.82], [-0.0, 6.2, 8.87], [2.07, 4.14, 8.87], [-0.0, 4.14, 11.01], [-2.07, 2.07, 10.95], [-2.07, 2.07, 13.0], [0.0, 6.21, 13.0], [2.07, 4.14, 13.0], [0.0, 4.14, 15.07], [-2.07, 2.07, 15.07], [-2.07, 2.07, 17.14], [0.0, 6.21, 17.14], [2.07, 4.14, 17.14], [0.0, 4.14, 19.21], [-2.07, 2.07, 19.21], [-2.02, 2.09, 21.29], [-0.01, 6.47, 21.17], [2.35, 4.15, 21.14], [0.1, 4.03, 23.37], [-2.25, 1.79, 23.28], [-2.09, 1.99, 25.32], [-0.02, 6.36, 25.08], [1.99, 4.13, 25.43], [-6.77, 9.59, 39.29], [-3.83, 9.31, 38.98], [1.42, 2.23, 37.96], [-2.48, 8.53, 37.86], [-9.71, 9.13, 37.08], [-7.08, 8.35, 37.02], [-9.13, 6.32, 36.75], [-6.22, 5.77, 36.66], [-9.99, 7.75, 35.64], [-7.6, 7.0, 35.58], [-11.36, 9.0, 34.69], [-8.44, 8.46, 34.58], [-6.39, 10.52, 34.37], [-7.89, 5.54, 34.29], [1.37, 2.16, 33.33], [-2.39, 8.46, 33.26], [-9.69, 9.24, 32.31], [-7.06, 8.39, 32.2], [-9.13, 6.3, 32.05], [-6.24, 5.75, 31.89], [-9.98, 7.75, 31.04], [-7.61, 6.98, 30.96], [-11.36, 8.95, 29.95], [-8.48, 8.39, 29.8], [-6.39, 10.51, 29.66], [-7.95, 5.55, 29.56], [1.45, 2.11, 28.86], [-6.52, 4.35, 28.41], [-9.62, 9.88, 27.53], [-6.62, 9.5, 27.31], [-5.39, 4.07, 39.29], [-2.45, 3.79, 38.98], [-5.48, 9.13, 37.96], [-1.1, 3.01, 37.86], [-4.19, 7.75, 37.08], [-1.56, 6.97, 37.02], [-3.61, 4.94, 36.75], [-0.7, 4.39, 36.66], [-4.47, 6.37, 35.64], [-2.08, 5.62, 35.58], [-5.84, 7.62, 34.69], [-2.92, 7.08, 34.58], [-5.01, 5.0, 34.37], [-2.37, 4.16, 34.29], [-5.53, 9.06, 33.33], [-1.01, 2.94, 33.26], [-4.17, 7.82, 32.3], [-1.53, 7.0, 32.21], [-3.6, 4.92, 32.01], [-0.7, 4.4, 31.9], [-4.44, 6.35, 30.97], [-2.08, 5.65, 30.91], [-5.88, 7.54, 29.91], [-2.95, 7.06, 29.81], [-4.93, 4.92, 29.57], [-2.34, 4.18, 29.49], [-5.45, 8.95, 28.77], [-1.01, 2.86, 28.69], [-4.21, 8.11, 27.65], [-1.48, 7.09, 27.35], [0.13, 2.69, 39.29], [-9.35, 10.69, 38.98], [-4.1, 3.61, 37.96], [-8.0, 9.91, 37.86], [-2.81, 2.23, 37.08], [-0.18, 1.45, 37.02], [1.91, 3.56, 36.75], [-7.6, 11.29, 36.66], [1.05, 4.99, 35.64], [3.44, 4.24, 35.58], [-0.32, 6.24, 34.69], [-1.54, 1.56, 34.58], [0.51, 3.62, 34.37], [-9.27, 11.06, 34.29], [-4.15, 3.54, 33.33], [-7.91, 9.84, 33.26], [-2.78, 2.34, 32.32], [-0.14, 1.5, 32.22], [1.89, 3.57, 32.06], [-7.6, 11.31, 31.96], [1.05, 5.04, 31.05], [3.43, 4.25, 31.02], [-0.29, 6.24, 29.9], [-1.55, 1.52, 29.85], [0.57, 3.68, 29.6], [-9.24, 11.08, 29.67], [-4.11, 3.42, 28.63], [-7.97, 9.81, 28.71], [-2.62, 2.69, 27.46], [0.31, 2.36, 27.34]], "relaxed_positions_A": [[-8.27, 8.29, 7.1], [-6.23, 10.33, 6.79], [-6.21, 10.35, 8.82], [-8.28, 10.34, 8.87], [-6.21, 8.28, 8.87], [-8.28, 8.28, 11.01], [-6.21, 10.35, 10.95], [-6.21, 10.35, 13.0], [-8.28, 10.35, 13.0], [-6.21, 8.28, 13.0], [-8.28, 8.28, 15.07], [-6.21, 10.35, 15.07], [-6.21, 10.35, 17.14], [-8.28, 10.35, 17.14], [-6.21, 8.28, 17.14], [-8.28, 8.28, 19.21], [-6.21, 10.35, 19.21], [-6.22, 10.35, 21.26], [-8.27, 9.91, 21.25], [-5.79, 8.27, 21.34], [-8.44, 8.37, 23.38], [-6.14, 10.53, 23.28], [-6.25, 10.39, 25.27], [-8.28, 10.37, 25.09], [-6.24, 8.29, 24.77], [-4.13, 4.15, 7.1], [-2.09, 6.19, 6.79], [-2.07, 6.21, 8.82], [-4.14, 6.2, 8.87], [-2.07, 4.14, 8.87], [-4.14, 4.14, 11.01], [-2.07, 6.21, 10.95], [-2.07, 6.21, 13.0], [-4.14, 6.21, 13.0], [-2.07, 4.14, 13.0], [-4.14, 4.14, 15.07], [-2.07, 6.21, 15.07], [-2.07, 6.21, 17.14], [-4.14, 6.21, 17.14], [-2.07, 4.14, 17.14], [-4.14, 4.14, 19.21], [-2.07, 6.21, 19.21], [-2.1, 6.25, 21.28], [-4.16, 5.83, 21.23], [-1.95, 4.2, 21.58], [-4.07, 4.07, 23.25], [-2.14, 6.71, 23.4], [-2.03, 6.05, 25.3], [-4.1, 6.19, 25.3], [-1.96, 4.16, 24.93], [-4.13, 8.29, 7.1], [-6.23, 6.19, 6.79], [-6.21, 6.21, 8.82], [-8.28, 6.2, 8.87], [-2.07, 8.28, 8.87], [-4.14, 8.28, 11.01], [-6.21, 6.21, 10.95], [-6.21, 6.21, 13.0], [-8.28, 6.21, 13.0], [-6.21, 4.14, 13.0], [-4.14, 8.28, 15.07], [-6.21, 6.21, 15.07], [-6.21, 6.21, 17.14], [-8.28, 6.21, 17.14], [-6.21, 4.14, 17.14], [-4.14, 8.28, 19.21], [-6.21, 6.21, 19.21], [-6.21, 6.2, 21.27], [-8.26, 6.62, 21.3], [-2.5, 8.29, 21.1], [-4.11, 8.41, 23.28], [-6.13, 5.72, 23.38], [-6.18, 6.44, 25.26], [-8.23, 6.11, 25.23], [-6.23, 5.61, 27.28], [-12.41, 8.29, 7.1], [2.05, 2.05, 6.79], [-10.35, 10.35, 8.82], [-0.0, 2.06, 8.87], [-10.35, 8.28, 8.87], [-8.28, 12.42, 11.01], [-10.35, 10.35, 10.95], [2.07, 2.07, 13.0], [0.0, 2.07, 13.0], [-10.35, 8.28, 13.0], [0.0, 0.0, 15.07], [2.07, 2.07, 15.07], [2.07, 2.07, 17.14], [0.0, 2.07, 17.14], [-10.35, 8.28, 17.14], [0.0, 0.0, 19.21], [2.07, 2.07, 19.21], [-10.34, 10.34, 21.25], [0.03, 2.38, 21.25], [-10.77, 8.28, 21.24], [-8.32, 12.37, 23.4], [2.16, 2.21, 23.32], [2.01, 2.06, 25.37], [-0.04, 2.01, 24.89], [-10.36, 8.27, 25.24], [0.01, 4.15, 7.1], [-2.09, 2.05, 6.79], [-2.07, 2.07, 8.82], [-0.0, 6.2, 8.87], [2.07, 4.14, 8.87], [0.0, 4.14, 11.01], [-2.07, 2.07, 10.95], [-2.07, 2.07, 13.0], [0.0, 6.21, 13.0], [2.07, 4.14, 13.0], [0.0, 4.14, 15.07], [-2.07, 2.07, 15.07], [-2.07, 2.07, 17.14], [0.0, 6.21, 17.14], [2.07, 4.14, 17.14], [0.0, 4.14, 19.21], [-2.07, 2.07, 19.21], [-2.02, 2.08, 21.28], [-0.01, 6.44, 21.21], [2.37, 4.15, 21.14], [0.09, 4.04, 23.35], [-2.21, 1.74, 23.3], [-2.09, 1.99, 25.31], [-0.03, 6.38, 25.08], [1.97, 4.13, 25.53], [-6.8, 9.55, 39.31], [-3.86, 9.27, 39.0], [1.39, 2.2, 37.99], [-2.51, 8.49, 37.88], [-9.74, 9.1, 37.11], [-7.11, 8.32, 37.04], [-9.16, 6.29, 36.77], [-6.25, 5.74, 36.69], [-10.02, 7.71, 35.66], [-7.62, 6.97, 35.6], [-11.38, 8.96, 34.72], [-8.47, 8.43, 34.61], [-6.42, 10.49, 34.4], [-7.92, 5.5, 34.31], [1.34, 2.13, 33.36], [-2.42, 8.43, 33.28], [-9.71, 9.18, 32.33], [-7.1, 8.34, 32.24], [-9.17, 6.25, 32.05], [-6.28, 5.71, 31.9], [-10.01, 7.7, 31.04], [-7.65, 6.96, 30.97], [-11.34, 8.94, 29.96], [-8.52, 8.38, 29.82], [-6.43, 10.48, 29.63], [-8.0, 5.57, 29.52], [1.53, 2.1, 28.87], [-6.55, 4.32, 28.44], [-9.65, 9.94, 27.45], [-6.65, 9.46, 27.35], [-5.42, 4.03, 39.31], [-2.48, 3.75, 39.0], [-5.51, 9.1, 37.99], [-1.13, 2.97, 37.88], [-4.22, 7.72, 37.11], [-1.59, 6.94, 37.04], [-3.64, 4.91, 36.77], [-0.73, 4.36, 36.69], [-4.5, 6.33, 35.66], [-2.11, 5.59, 35.6], [-5.86, 7.58, 34.72], [-2.95, 7.05, 34.61], [-5.04, 4.97, 34.4], [-2.4, 4.12, 34.31], [-5.56, 9.03, 33.36], [-1.04, 2.91, 33.28], [-4.2, 7.78, 32.34], [-1.56, 6.95, 32.24], [-3.63, 4.89, 32.02], [-0.74, 4.33, 31.89], [-4.47, 6.33, 31.0], [-2.12, 5.64, 30.93], [-5.89, 7.54, 29.95], [-3.0, 7.08, 29.86], [-4.98, 4.89, 29.6], [-2.4, 4.27, 29.41], [-5.48, 8.91, 28.76], [-1.14, 2.88, 28.72], [-4.26, 8.02, 27.71], [-1.5, 7.03, 27.39], [0.1, 2.65, 39.31], [-9.38, 10.65, 39.0], [-4.13, 3.58, 37.99], [-8.03, 9.87, 37.88], [-2.84, 2.2, 37.11], [-0.21, 1.42, 37.04], [1.88, 3.53, 36.77], [-7.63, 11.26, 36.69], [1.02, 4.95, 35.66], [3.41, 4.21, 35.6], [-0.34, 6.2, 34.72], [-1.57, 1.53, 34.61], [0.48, 3.59, 34.4], [-9.3, 11.02, 34.31], [-4.18, 3.51, 33.36], [-7.94, 9.81, 33.28], [-2.81, 2.29, 32.35], [-0.18, 1.45, 32.27], [1.86, 3.52, 32.05], [-7.65, 11.26, 31.95], [1.02, 4.98, 31.05], [3.4, 4.26, 31.03], [-0.31, 6.22, 29.93], [-1.58, 1.56, 29.9], [0.56, 3.67, 29.54], [-9.25, 11.19, 29.59], [-4.17, 3.4, 28.65], [-8.09, 9.83, 28.72], [-2.63, 2.73, 27.46], [0.21, 2.35, 27.47]], "largest_force_eV_per_A": 0.056}, "notes_on_the_results": {"warnings": ["The joined cell has rearranged, moving an atom of O in SrZrO₃ by 2.4 Å and an atom of O in MoO₂ by 1.2 Å, and another search could end elsewhere.", "The crystals have begun to react or mix, and the values include that. These atoms have lost at least half of their shortest bonds to their own crystal, and are bonded to the other: 1 O of SrZrO₃ (from Zr to Mo)."]}, "run_times": ["structure search with the learned potential PET-MAD and D3 (215 atoms): 608 s on 16 vCPUs (Intel Xeon).", "r²SCAN+rVV10 potentials and edges of a bulk crystal in our DFT code (5 atoms): 4 s on 16 vCPUs (AMD EPYC).", "HSE06 band edges of a bulk crystal in our DFT code (5 atoms): 7 s on 16 vCPUs (AMD EPYC).", "r²SCAN+rVV10 relaxation of a slab in our DFT code, 7 runs (90 to 215 atoms): 182 to 3,714 s each on 16 vCPUs (AMD EPYC, Intel Xeon).", "r²SCAN+rVV10 single point of a slab in our DFT code, 5 runs (90 to 215 atoms): 54 to 655 s each on 16 vCPUs (AMD EPYC, Intel Xeon)."]}